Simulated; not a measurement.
{"material": "Pm-3m BaNbO₃(110) on Pnma SrY₂O₄(001)", "family": "metals on semiconductors and insulators", "design": {"substrate": "SrY2O4", "film": "BaNbO3", "fit": 1}, "method": "One abrupt interface between two stoichiometric slabs in vacuum, at 0 K, with the film strained to the substrate. Indices are on the axes of each space group's standard setting. Each crystal was relaxed beforehand in r²SCAN+rVV10 in VASP. The learned potential PET-MAD ranked its faces and endings, and with D3 chose the arrangement, and but for magnetic metals and some other magnets set the film's thinning and inner displacements and each slab's far face, which DFT holds as they are. r²SCAN+rVV10 in our DFT code (PAW, 480 eV, dipole correction) relaxed up to 6 Å on each side of the interface, and the same atoms of each slab alone, for up to three pairs of endings. The values are those of the pair with the highest work of separation less the cost of its two cuts, which is the potential's less what the bare slabs gain in DFT. Band edges are those of the unstrained bulk crystals in HSE06, plus any spin–orbit shift from r²SCAN in VASP, lined up by the atoms' potentials in each slab's middle, and followed to the interface along any field there.", "check_against_measurements": {"summary": "The barriers were compared with published measurements on 249 pairs, whatever face was measured and with a pair's two barriers related by its measured gap, and were 0.45 eV off for electrons and 0.53 for holes (root mean square), with the largest misses on wide gaps. Their differences between two substrates under one metal beat predicting none, though for electrons only narrowly without the gaps of over 5 eV, but those between two metals on one substrate didn't: they were 0.44 eV off against 0.38, though 70% of those measured at 0.2 eV or more had the right sign. The works were compared with those of 62 pairs, mostly from liquid drops on ceramics or glass and then raised by 28% (the median by which the solid metals' calculated surface energies exceed their liquids' measured surface tensions), and were 0.76 J/m² too high on average, most of all on nitrides, SiC and diamond, and their differences were worse than predicting none (1.04 against 0.54 J/m²). The dipole is unchecked. Where two metals' barriers were calculated to differ by 0.65 eV or more, the measured difference was typically a third of that, so a ranking of metals is the calculation's, and may not hold in real contacts. The 25 electron barriers that were calculated at 0.6 eV or less, with 1.5 eV or more for holes, were 0.5 eV too low on average. About a fifth of the library was added after this comparison: most of its magnets, ordered alloys and semimetals, every crystal of over 24 atoms, and those with Pr, Nd or a noble gas. Eleven electron barriers with those metals, seven of them Cr's, were then 0.77 eV off, or 0.43 without Cr on BN, which was 2.2 eV too low. Three more were stopped unfinished.", "properties": {"electron barrier": {"bar": "missed, with an error in a change of substrate of 0.63 eV, against a bar of 0.40 and 1.31 for predicting no change", "least_change_taken_as_resolved": "0.65 eV"}, "hole barrier": {"bar": "missed, with an error in a change of substrate of 0.80 eV, against a bar of 0.40 and 1.71 for predicting no change", "least_change_taken_as_resolved": "0.8 eV"}}, "failed": {"a barrier's change between two metals on one substrate": "an error of 0.44 eV, against a bar of 0.40 and 0.38 for predicting no change", "work of separation": "an error in a change of 1.04 J/m², against a bar of 0.45 and 0.54 for predicting no change"}}, "known_limit": "Against measurements of liquid metals on crystals with a gap, this method's works of separation did worse than predicting no change. They are those of ideal, clean faces, and can be many times the measured ones, above all on diamond, SiC and nitrides.", "warnings": ["BaNbO₃ is taken to have no magnetic order, and so has no spin here, whether or not r²SCAN would give it a moment.", "Only those faces of SrY₂O₄ that have small cells were tried, so it may have one of lower energy.", "Nothing tests how far the two crystals would react in time, or whether this interface could be grown. Other faces, endings or oxygen contents can give very different values."], "substrate": {"formula": "SrY2O4", "space_group": "Pnma", "lattice_lengths_A": [10.03, 3.404, 11.889], "face": "(001)", "cells_in_the_ending": 1, "outer_planes_before_relaxing": "O, O at 0.5 Å, Sr at 0.8 Å, Y₂ at 1.3 Å", "on_the_relaxed_bare_face": "each element's outermost atom lies at a depth of 0.0 Å for O, 0.8 Å for Sr and 0.9 Å for Y", "hse06_gap_eV": 5.3, "r2scan_rvv10_gap_without_spin_orbit_coupling_eV": 4.25, "spin_orbit_coupling_included": true, "bare_ionisation_energy_eV": 6.36, "bare_electron_affinity_eV": 1.06}, "film": {"formula": "BaNbO3", "space_group": "Pm-3m", "lattice_lengths_A": [4.087, 4.087, 4.087], "face": "(110)", "cells_in_the_ending": 1, "outer_planes_before_relaxing": "O, BaNbO at 1.4 Å, O₂ at 2.9 Å (the cut goes through a plane of O₂, and leaves it partly filled, with O)", "on_the_relaxed_bare_face": "each element's outermost atom lies at a depth of 0.0 Å for O, 1.1 Å for Ba and 1.2 Å for Nb", "note": "The lattice lengths are the unstrained crystal's, and the bare levels the strained film's.", "bare_work_function_eV": 3.31}, "fit": "3 cells of BaNbO₃(110) on 2 of SrY₂O₄(001), with [1-11] along [010], in 68.3 Å² and 172 atoms; the film is strained by +0.2% and −3.8% in the plane and +1.7% along its normal", "values": {"electron_barrier_eV": 1.43, "hole_barrier_eV": 3.87, "work_of_separation_J_per_m2": 1.63, "shortest_distance_across_A": 2.05, "interface_dipole_eV": 0.82}, "standard_errors": {}, "definitions": {"electron_barrier_eV": "The substrate's conduction edge less the Fermi level.", "hole_barrier_eV": "The Fermi level less the substrate's valence edge.", "work_of_separation_J_per_m2": "The energy to part the interface into two relaxed slabs, with the film still strained.", "shortest_distance_across_A": "The shortest distance between an atom of the substrate and one of the film.", "interface_dipole_eV": "How far joining raises the film's levels against the substrate's, from where a common vacuum level puts them."}, "search": ["the learned potential PET-MAD, with D3's dispersion, relaxed 32 placings, and has a work of separation of 1.72 J/m² for this one", "SrY₂O₄ ends, before relaxing and in one cell of its face, in O, O at 0.5 Å, Sr at 0.8 Å, Y₂ at 1.3 Å", "BaNbO₃ ends, before relaxing and in one cell of its face, in O, BaNbO at 1.4 Å, O₂ at 2.9 Å (the cut goes through a plane of O₂, and leaves it partly filled, with O)"], "other_endings": [], "bonding": "shortest distance across 2.05 Å (Nb–O, the film's atom first); contacts within 1.17 times their covalent radii and 0.7 Å of both atoms' shortest: Nb–O 2.9 per nm² at 2.05–2.25 Å, O–Y 2.9 per nm² at 2.26–2.43 Å, O–Sr 5.9 per nm² at 2.48–2.83 Å, Ba–O 2.9 per nm² at 2.53–3.28 Å", "structure": {"cell_A": [[6.808, 0.0, 0.0], [0.0, 10.03, 0.0], [0.0, 0.0, 48.0]], "symbols": "O O Sr Y Y O O O O Y Y Sr O O O O Sr Y Y O O O O Y Y Sr O O O O Sr Y Y O O O O Y Y Sr O O O O Sr Y Y O O O O Y Y Sr O O O O Sr Y Y O O O O Y Y Sr O O O O Sr Y Y O O O O Y Y Sr O O O O Sr Y Y O O O O Y Y Sr O O O O Sr Y Y O O O O Y Y Sr O O O Ba Nb O O O Ba Nb O O O Ba Nb O O O Ba Nb O O O Ba Nb O O O Ba Nb O O O Ba Nb O O O Ba Nb O O O Ba Nb O O O Ba Nb O O O Ba Nb O O O Ba Nb O O", "substrate_atoms": 112, "positions_from_the_learned_potential_A": [[0.85, 9.71, 6.6], [2.55, 2.81, 7.19], [0.85, 7.52, 7.36], [0.85, 3.99, 7.74], [2.55, 0.62, 7.53], [2.55, 5.67, 7.84], [2.55, 8.54, 8.86], [0.85, 1.19, 9.22], [0.85, 4.26, 9.89], [0.85, 9.24, 10.3], [2.55, 5.8, 10.29], [2.55, 2.4, 10.68], [0.85, 7.08, 11.09], [2.55, 9.88, 11.53], [2.55, 4.87, 12.33], [0.85, 2.12, 12.81], [2.55, 7.5, 13.12], [2.55, 0.78, 13.57], [0.85, 4.24, 13.59], [0.85, 9.28, 13.98], [0.85, 6.28, 14.67], [2.55, 3.75, 15.13], [2.55, 0.75, 15.82], [2.55, 5.79, 16.22], [0.85, 9.25, 16.23], [0.85, 2.53, 16.68], [2.55, 7.91, 16.99], [0.85, 5.16, 17.47], [0.85, 0.15, 18.27], [2.55, 2.89, 18.76], [0.85, 7.55, 19.06], [0.85, 4.24, 19.52], [2.55, 0.77, 19.53], [2.55, 5.77, 19.92], [2.55, 8.76, 20.61], [0.85, 1.27, 21.08], [0.85, 4.26, 21.77], [0.85, 9.26, 22.16], [2.55, 5.79, 22.17], [2.55, 2.48, 22.63], [0.85, 7.14, 22.93], [2.55, 9.88, 23.42], [2.52, 4.95, 24.27], [0.85, 2.11, 24.75], [2.58, 7.47, 25.05], [2.57, 0.77, 25.43], [0.84, 4.24, 25.48], [0.83, 9.2, 25.82], [0.73, 6.32, 26.68], [2.6, 3.65, 26.91], [2.49, 0.62, 27.68], [2.51, 5.71, 28.13], [0.92, 8.99, 27.98], [0.78, 2.4, 28.28], [2.7, 7.87, 28.31], [0.89, 4.59, 28.93], [4.26, 9.71, 6.6], [5.96, 2.81, 7.19], [4.25, 7.52, 7.36], [4.26, 3.99, 7.74], [5.96, 0.62, 7.53], [5.95, 5.67, 7.84], [5.96, 8.54, 8.86], [4.25, 1.19, 9.22], [4.25, 4.26, 9.89], [4.26, 9.24, 10.3], [5.96, 5.8, 10.29], [5.96, 2.4, 10.68], [4.25, 7.08, 11.09], [5.96, 9.88, 11.53], [5.96, 4.87, 12.33], [4.25, 2.12, 12.81], [5.96, 7.5, 13.12], [5.96, 0.78, 13.57], [4.25, 4.24, 13.59], [4.25, 9.28, 13.98], [4.25, 6.28, 14.67], [5.96, 3.75, 15.13], [5.96, 0.75, 15.82], [5.96, 5.79, 16.22], [4.25, 9.25, 16.23], [4.25, 2.53, 16.68], [5.96, 7.91, 16.99], [4.25, 5.16, 17.47], [4.25, 0.15, 18.27], [5.96, 2.89, 18.76], [4.25, 7.55, 19.06], [4.25, 4.24, 19.52], [5.96, 0.77, 19.53], [5.96, 5.77, 19.92], [5.96, 8.76, 20.61], [4.25, 1.27, 21.08], [4.25, 4.26, 21.77], [4.25, 9.26, 22.16], [5.96, 5.79, 22.17], [5.96, 2.48, 22.63], [4.25, 7.14, 22.93], [5.96, 9.88, 23.42], [5.97, 4.87, 24.22], [4.26, 2.08, 24.69], [5.96, 7.43, 25.0], [5.96, 0.74, 25.43], [4.26, 4.22, 25.46], [4.3, 9.25, 25.84], [4.36, 6.19, 26.66], [5.85, 3.65, 26.98], [6.02, 0.6, 27.78], [5.97, 5.63, 28.26], [4.33, 9.15, 28.05], [4.17, 2.45, 28.48], [6.03, 7.92, 29.29], [4.06, 4.92, 29.57], [6.04, 8.3, 41.4], [6.03, 5.84, 40.31], [4.96, 9.1, 40.15], [3.66, 7.51, 40.11], [1.36, 6.7, 38.69], [5.87, 8.37, 38.56], [3.64, 7.51, 37.22], [0.26, 7.5, 37.21], [5.93, 5.83, 37.19], [5.93, 8.34, 35.72], [1.4, 6.66, 35.73], [5.92, 5.84, 34.25], [4.79, 9.17, 34.26], [3.67, 7.5, 34.25], [1.35, 6.75, 32.86], [5.91, 8.36, 32.7], [3.72, 7.5, 31.22], [0.31, 7.45, 31.24], [5.94, 5.8, 31.34], [1.59, 6.61, 30.23], [1.5, 1.62, 41.4], [1.49, 9.18, 40.31], [0.43, 2.41, 40.15], [5.93, 0.82, 40.11], [3.63, 0.02, 38.69], [1.33, 1.68, 38.56], [5.91, 0.82, 37.22], [2.53, 0.82, 37.21], [1.39, 9.17, 37.19], [1.39, 1.65, 35.72], [3.67, 10.01, 35.73], [1.37, 9.17, 34.26], [0.26, 2.49, 34.27], [5.93, 0.81, 34.26], [3.59, 10.02, 32.87], [1.38, 1.64, 32.8], [6.0, 0.78, 31.42], [2.61, 0.77, 31.33], [1.37, 9.22, 31.18], [3.84, 0.12, 30.02], [3.77, 4.96, 41.4], [3.76, 2.5, 40.31], [2.7, 5.75, 40.15], [1.39, 4.17, 40.11], [5.9, 3.36, 38.69], [3.6, 5.03, 38.56], [1.37, 4.17, 37.22], [4.8, 4.16, 37.21], [3.66, 2.49, 37.19], [3.66, 4.99, 35.72], [5.93, 3.32, 35.73], [3.65, 2.5, 34.27], [2.52, 5.85, 34.25], [1.39, 4.17, 34.27], [5.88, 3.34, 32.86], [3.65, 5.03, 32.72], [1.37, 4.17, 31.36], [4.84, 4.12, 31.29], [3.55, 2.55, 31.3], [5.94, 3.01, 30.16]], "relaxed_positions_A": [[0.85, 9.71, 6.6], [2.55, 2.81, 7.19], [0.85, 7.52, 7.36], [0.85, 3.99, 7.74], [2.55, 0.62, 7.53], [2.55, 5.67, 7.84], [2.55, 8.54, 8.86], [0.85, 1.19, 9.22], [0.85, 4.26, 9.89], [0.85, 9.24, 10.3], [2.55, 5.8, 10.29], [2.55, 2.4, 10.68], [0.85, 7.08, 11.09], [2.55, 9.88, 11.53], [2.55, 4.87, 12.33], [0.85, 2.12, 12.81], [2.55, 7.5, 13.12], [2.55, 0.78, 13.57], [0.85, 4.24, 13.59], [0.85, 9.28, 13.98], [0.85, 6.28, 14.67], [2.55, 3.75, 15.13], [2.55, 0.75, 15.82], [2.55, 5.79, 16.22], [0.85, 9.25, 16.23], [0.85, 2.53, 16.68], [2.55, 7.91, 16.99], [0.85, 5.16, 17.47], [0.85, 0.15, 18.27], [2.55, 2.89, 18.76], [0.85, 7.55, 19.06], [0.85, 4.24, 19.52], [2.55, 0.77, 19.53], [2.55, 5.77, 19.92], [2.55, 8.76, 20.61], [0.85, 1.27, 21.08], [0.85, 4.26, 21.77], [0.85, 9.26, 22.16], [2.55, 5.79, 22.17], [2.55, 2.48, 22.63], [0.85, 7.14, 22.93], [2.55, 9.88, 23.42], [2.52, 4.92, 24.24], [0.85, 2.11, 24.74], [2.58, 7.47, 25.13], [2.57, 0.77, 25.43], [0.84, 4.25, 25.47], [0.83, 9.22, 25.88], [0.73, 6.26, 26.63], [2.6, 3.68, 26.91], [2.53, 0.66, 27.66], [2.49, 5.72, 28.13], [0.96, 9.1, 28.07], [0.77, 2.44, 28.26], [2.68, 7.88, 28.16], [0.87, 4.61, 28.93], [4.26, 9.71, 6.6], [5.96, 2.81, 7.19], [4.25, 7.52, 7.36], [4.26, 3.99, 7.74], [5.96, 0.62, 7.53], [5.95, 5.67, 7.84], [5.96, 8.54, 8.86], [4.25, 1.19, 9.22], [4.25, 4.26, 9.89], [4.26, 9.24, 10.3], [5.96, 5.8, 10.29], [5.96, 2.4, 10.68], [4.25, 7.08, 11.09], [5.96, 9.88, 11.53], [5.96, 4.87, 12.33], [4.25, 2.12, 12.81], [5.96, 7.5, 13.12], [5.96, 0.78, 13.57], [4.25, 4.24, 13.59], [4.25, 9.28, 13.98], [4.25, 6.28, 14.67], [5.96, 3.75, 15.13], [5.96, 0.75, 15.82], [5.96, 5.79, 16.22], [4.25, 9.25, 16.23], [4.25, 2.53, 16.68], [5.96, 7.91, 16.99], [4.25, 5.16, 17.47], [4.25, 0.15, 18.27], [5.96, 2.89, 18.76], [4.25, 7.55, 19.06], [4.25, 4.24, 19.52], [5.96, 0.77, 19.53], [5.96, 5.77, 19.92], [5.96, 8.76, 20.61], [4.25, 1.27, 21.08], [4.25, 4.26, 21.77], [4.25, 9.26, 22.16], [5.96, 5.79, 22.17], [5.96, 2.48, 22.63], [4.25, 7.14, 22.93], [5.96, 9.88, 23.42], [5.97, 4.85, 24.19], [4.26, 2.09, 24.66], [5.96, 7.43, 25.0], [5.96, 0.74, 25.44], [4.25, 4.23, 25.45], [4.3, 9.26, 25.83], [4.37, 6.19, 26.62], [5.85, 3.66, 26.96], [6.0, 0.63, 27.77], [5.96, 5.62, 28.23], [4.34, 9.15, 28.06], [4.16, 2.45, 28.5], [6.03, 7.93, 29.31], [4.06, 4.94, 29.56], [6.03, 8.31, 41.39], [6.02, 5.84, 40.3], [4.95, 9.1, 40.14], [3.65, 7.51, 40.1], [1.35, 6.71, 38.68], [5.86, 8.37, 38.55], [3.63, 7.51, 37.21], [0.25, 7.51, 37.2], [5.92, 5.83, 37.18], [5.92, 8.34, 35.71], [1.39, 6.67, 35.72], [5.92, 5.84, 34.23], [4.78, 9.17, 34.25], [3.67, 7.49, 34.24], [1.35, 6.77, 32.84], [5.9, 8.38, 32.68], [3.71, 7.51, 31.25], [0.32, 7.47, 31.21], [5.96, 5.82, 31.33], [1.62, 6.63, 30.2], [1.49, 1.62, 41.39], [1.48, 9.19, 40.3], [0.42, 2.41, 40.14], [5.92, 0.83, 40.1], [3.62, 0.02, 38.68], [1.32, 1.69, 38.55], [5.9, 0.83, 37.21], [2.52, 0.82, 37.2], [1.38, 9.18, 37.18], [1.38, 1.65, 35.71], [3.66, 10.01, 35.72], [1.37, 9.17, 34.26], [0.25, 2.49, 34.26], [5.91, 0.82, 34.25], [3.53, 10.02, 32.9], [1.38, 1.65, 32.81], [6.01, 0.81, 31.42], [2.62, 0.79, 31.31], [1.37, 9.2, 31.14], [3.85, 0.11, 30.03], [3.76, 4.96, 41.39], [3.75, 2.5, 40.3], [2.69, 5.76, 40.14], [1.38, 4.17, 40.1], [5.89, 3.36, 38.68], [3.59, 5.03, 38.55], [1.36, 4.17, 37.21], [4.79, 4.16, 37.2], [3.65, 2.49, 37.18], [3.65, 5.0, 35.71], [5.92, 3.32, 35.72], [3.64, 2.5, 34.26], [2.51, 5.85, 34.25], [1.38, 4.17, 34.26], [5.85, 3.35, 32.86], [3.64, 5.04, 32.7], [1.37, 4.18, 31.37], [4.84, 4.14, 31.28], [3.53, 2.55, 31.26], [5.92, 3.03, 30.15]], "largest_force_eV_per_A": 0.039}, "run_times": ["structure search with the learned potential PET-MAD and D3 (172 atoms): 386 s on 16 vCPUs (AMD EPYC).", "r²SCAN+rVV10 potentials and edges of a bulk crystal in our DFT code (28 atoms): 9 s on 16 vCPUs (AMD EPYC).", "HSE06 band edges of a bulk crystal in our DFT code (28 atoms): 7 s on 60 vCPUs (AMD EPYC).", "r²SCAN+rVV10 relaxation of a slab in our DFT code, 3 runs (60 to 172 atoms): 81 to 1,386 s each on 16 vCPUs (AMD EPYC).", "r²SCAN+rVV10 single point of a slab in our DFT code (172 atoms): 326 s on 60 vCPUs (Intel Xeon).", "r²SCAN+rVV10 single point of a slab in our DFT code, 2 runs (60 to 112 atoms): 52 to 167 s each on 16 vCPUs (AMD EPYC)."]}